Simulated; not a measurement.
{"film": "amorphous InGaZnO₄", "defect": "one added O", "series": "Added O atoms in amorphous InGaZnO₄, from site to site", "method": "Plane-wave PAW DFT in our DFT code, at the one k-point (¼, ¼, ¼) and at the film's own fixed lattice. r²SCAN found the structures, with the middle of a smooth cutoff at 330 eV in the searches and then at 540 eV. HSE06, DD-PBE0 and HISS are single points at those structures, at 510 eV. DD-PBE0 has 1/ε∞ = 0.276 of exact exchange, by the film's calculated ε∞, and HISS is a double range-separated hybrid. An even number of electrons was relaxed without spin, and then tested for a lower magnetic state in r²SCAN, but in the hybrids only at a peroxide's saddles with a narrow gap. \"HSE06, relaxed\" is no single point, but has each structure converged again in HSE06. At each charge DFT relaxed starting structures about the site. Where a first round of those gave a form of the wanted sort, with an even number of electrons, a learned potential proposed more. The lowest form of that sort was taken, which needn't be the lowest in the cell. Where hops were searched, it then settled, step by step, into any lower minimum that it reaches with its charge kept, either over less than 0.2 eV or, if that minimum is no hop away, by a way no higher than its lowest hop. The film wasn't annealed about it. At −2 the added O is an oxide ion like the rest, and is taken to be the one that is left over when all O are matched to the perfect film's sites by the least movement. At 0 two O are bonded, as a peroxide. The first starts lay within about 3.5 Å of the chosen O, and were followed wherever they relaxed to. The charge −1, which has one hole within 4.2 Å of the added O, was searched from their forms. A single hole counts as trapped if two atoms have at least 0.45 of its spin in r²SCAN, by Hirshfeld's moments. r²SCAN tends to spread a hole, and to distort the film too little about it. It may find none where a hybrid would, and the hybrids' single points may bind one too weakly. That, or a missed form, would make the correlation energy U too low. So a hole was also relaxed in HSE06 directly, with the metals pushed back from one O near the defect, and the spin set there. It began from r²SCAN's lowest minimum, or from the form with no hole, and r²SCAN's starts may include its result. In \"HSE06, relaxed\", levels and comparisons between sites take the lower of the two forms, unless that hole went over 4.2 Å away. Where it's over 0.1 eV the lower, those comparisons leave out the other methods' values that involve this charge, as a film's means always do. They leave out those values in every method where HSE06's hole didn't stay at the defect, and r²SCAN's lies over 0.2 eV above one that spread or went elsewhere. A hop moves the defect by over 1.5 Å, or changes which anions are bonded to each other. It keeps its charge all the way, and in r²SCAN has a barrier back of at least 0.15 eV. Ways on which the charge leaves for a band weren't aimed at, and don't count. An oxide ion often moves by pushing on the next, so any O within 3 Å of it may make that move. But where the spare's own place moves no more than 1.5 Å, it's called a rearrangement, and isn't ranked among the ion's hops. A peroxide's paths were searched without spin, so a lower one on which its two holes part would be missed. A hop's barrier is r²SCAN's highest saddle over the start, with no zero-point energy or correction for images. Where it has several, those within 0.1 eV of that one were tested too, and some lower ones, as where its prefactor is large. So was every saddle at which a peroxide's bond is over 1.6 Å long, or shared with a third O, as the hybrids raise those. Its rate adds the waiting time over any of them that lengthens the wait by a quarter or more in some method. An untested one may still be the slowest. A rate is along that one way, and counts no time in any minimum but the start. A hop's end may fall further. A single hop may be undone, so these aren't the activation energies of diffusion. Climbing-image nudged elastic bands (NEBs) ran towards the likeliest neighbouring minima. A saddle was sought at each hump, and any that converged was relaxed down both sides, until saddles, or NEBs with no hump, joined the two ends, or a few rounds had run. The lowest hops found are given, with each sort of end in turn. Rates are from harmonic transition-state theory with quantum modes and no thermal expansion, times Skodje and Truhlar's tunnelling factor for a parabolic barrier. A prefactor is one saddle's rate divided by exp(−barrier/kT), so it includes the zero-point energy, which the barrier leaves out. Every method's rate has r²SCAN's prefactor, in which any other mode within 15 cm⁻¹ of zero counts as 15. The modes are the whole cell's, at the lower cutoff. Structures and charges are r²SCAN's. A way that was still unjoined after a few rounds of NEBs was dropped, unless those put it under every joined hop, in which case more were run. In, Ga and Zn count as bonded to O, F or N within 2.65, 2.35 and 2.5 Å, and to Cl within 0.35 more. Two anions are bonded within 2.1 Å, or 2.3 with Cl. A metal's count of O leaves out an added O₂. Its bond to O is broken or made if it passes that length by 0.15 Å on both sides.", "film's_making": "The film is modelled by 8 cubic, periodic and stoichiometric cells of 168 atoms, with no surface and no hydrogen of their own. A learned potential cooled each from a melt, at 10 K/ps from 1,900 to 700 K, at no pressure. r²SCAN relaxed the cells to zero pressure, though a cube keeps a shear stress of about 1 GPa, and aged them: it put a vacancy (neutral, and +2) or a proton at each O, or a hydride beside each metal atom, relaxed, undid that and relaxed again, and kept any form that was over 0.04 eV lower with no O–O or metal–metal bond. A wider search can still find lower ones. A sputtered or ALD film isn't made so, and its structure may differ.", "known_errors": "At 14 sites of seven such defects in two compositions, r²SCAN's search was repeated with about twice the starts and paths. Two, of F and Cl in an O's place, found lower starts and hadn't ended. Of the others' 14 lowest barriers, eight stayed within 0.05 eV, and six fell, by 3 to 23%, so a lower hop is often missed. Converged again in cells four times as large, in r²SCAN at the lower cutoff, 13 barriers moved by 0.06 eV (root mean square; 4% of their mean), and one of them by about 20%. Another, which moves 26 atoms, didn't converge there. At the same structures, 94 r²SCAN barriers, none of them O₂'s, differed in VASP by 0.05 eV (root mean square; 4% of their mean), and the oxide ion's by 9%. Against the RPA at the same structures, 131 barriers of F, Cl, N₂ and the oxide ion differed by 8% in r²SCAN, 4% in HSE06, 5% in DD-PBE0 and 14% in HISS (root mean squares, over their mean of 1.3 eV). But 31 of a peroxide were on average 5% under the RPA's in r²SCAN, and 28% over it in HSE06, 33% in DD-PBE0 and 55% in HISS. These defects' prefactors weren't tested, and nor was the harmonic approximation.", "lab_check": "We know of no measured barrier or rate that is surely this defect's, so these values are unchecked.", "cell": {"atoms": "In24 Ga24 Zn24 O96", "side_Å": 12.93, "film's_density_g/cm³": 5.84}, "site": "cell 1, site 81, an O that was chosen at random, apart from its cell's others", "charges": [{"charge": "−2", "start": {"it_is": "an oxide ion", "its_anions": [{"atom": "O", "its_metals_(and_how_many_O_each_has)": "Zn at 1.93 Å (4 O), Ga at 1.95 Å (5 O), In at 2.10 Å (6 O), Zn at 2.10 Å (5 O)", "Bader_charge_e": -1.3}]}, "other_charges'_lowest_forms,_with_electrons_at_the_conduction_edge": {"0": {"away_Å": 2.7, "over_this_start,_with_that_move_but_no_barrier_eV": {"r²SCAN": 1.22, "HSE06": 1.42, "DD-PBE0": 2.18, "HISS": 1.88, "HSE06, relaxed": 1.48}}, "−1": {"away_Å": 0.0, "over_this_start,_with_that_move_but_no_barrier_eV": {"r²SCAN": 0.95, "HSE06": 1.46, "DD-PBE0": 1.89, "HISS": 1.96, "HSE06, relaxed": 1.44}}}, "search": "22 relaxations at neighbouring places, 22 NEBs and 27 saddles, some of which may be the same", "hops": [{"hop": "the spare oxide ion moves on", "the_spare's_place_moves,_whichever_O_takes_it,_by_Å": 5.2, "saddles_on_the_way": 2, "film's_change": {"furthest_move": "O by 1.60 Å", "move_over_0.5_Å": "11 O, 1 Zn, 1 In and 1 Ga", "bonds_broken": "3 In–O, 3 Ga–O and 2 Zn–O", "bonds_made": "5 In–O, 1 Ga–O and 2 Zn–O"}, "saddle": {"its_unstable_mode_moves_most": "O", "moving_O's_metals": "Ga at 1.84 Å (5 O), Zn at 1.88 Å (4 O), Ga at 2.24 Å (5 O), In at 2.56 Å (6 O)", "atoms_within_3.5_Å_of_the_moving_O_xyz": "O 0.00 0.00 0.00; Ga -0.97 -1.44 -0.61; Zn 1.50 1.10 0.28; Ga 0.10 -0.89 2.06; In -0.64 0.99 -2.27; O -2.25 0.02 -1.23; O 0.01 -2.45 0.86; O 1.28 0.55 2.28; O -0.33 -1.50 -2.41; O -1.78 1.44 1.73; Zn -2.48 1.50 0.00; O 1.34 0.74 -2.75; O -1.69 -1.05 2.58; O 1.60 2.76 -0.65; O -1.29 2.83 -1.28; O 3.34 0.44 0.33; O -2.31 -2.62 -0.09", "imaginary_wavenumber_cm⁻¹": 139}, "end": {"it_is": "an oxide ion", "its_anions": [{"atom": "O", "its_metals_(and_how_many_O_each_has)": "Ga at 1.90 Å (5 O), In at 2.09 Å (5 O), In at 2.19 Å (7 O)", "Bader_charge_e": -1.31}]}, "end_over_the_start_eV": {"r²SCAN": 0.43, "HSE06": 0.38, "DD-PBE0": 0.35, "HISS": 0.21, "HSE06, relaxed": 0.38}, "barrier_eV": {"r²SCAN": 0.6, "HSE06": 0.59, "DD-PBE0": 0.57, "HISS": 0.5, "HSE06, relaxed": 0.61}, "barrier's_range_across_methods": {"eV": 0.11, "percent_of_their_mean": 19}, "repeats": [{"method": "Exact exchange with RPA correlation in our DFT code, on r²SCAN's orbitals, with a screening cutoff of 200 eV and at the same k-point and structures. The program warns of so coarse a mesh, but in one InGaZnO₄ cell a 2×2×2 one moved a level and two barriers of vacancies or H by under 0.01 eV (about 1% of a barrier).", "barrier_eV": 0.64}], "zero-point_change_eV": 0.03, "rates": {"100 °C": {"prefactor_THz": 7.7, "log10_of_the_rate_per_second": {"r²SCAN": 4.7, "HSE06": 4.9, "DD-PBE0": 5.1, "HISS": 6.1, "HSE06, relaxed": 4.7}, "range_in_decades": 1.4}, "250 °C": {"prefactor_THz": 10.0, "log10_of_the_rate_per_second": {"r²SCAN": 7.2, "HSE06": 7.3, "DD-PBE0": 7.5, "HISS": 8.2, "HSE06, relaxed": 7.1}, "range_in_decades": 1.0}, "400 °C": {"prefactor_THz": 11.0, "log10_of_the_rate_per_second": {"r²SCAN": 8.5, "HSE06": 8.6, "DD-PBE0": 8.7, "HISS": 9.3, "HSE06, relaxed": 8.5}, "range_in_decades": 0.8}}, "notes": ["Much of the cell rearranges on the way, so its barrier and prefactor may depend strongly on the cell's size."]}, {"hop": "the spare oxide ion moves on", "the_spare's_place_moves,_whichever_O_takes_it,_by_Å": 4.32, "saddles_on_the_way": 3, "film's_change": {"furthest_move": "O by 1.71 Å", "move_over_0.5_Å": "6 O, 2 Zn and 1 In", "bonds_broken": "1 In–O, 2 Ga–O and 5 Zn–O", "bonds_made": "4 In–O, 1 Ga–O and 2 Zn–O"}, "saddle": {"its_unstable_mode_moves_most": "Zn", "moving_O's_metals": "Zn at 1.90 Å (5 O), Zn at 2.02 Å (4 O), In at 2.07 Å (5 O), Ga at 2.20 Å (5 O)", "atoms_within_3.5_Å_of_the_moving_O_xyz": "O 0.00 0.00 0.00; Zn 1.64 -0.56 0.78; Zn -1.94 0.00 0.57; In -0.10 0.24 -2.06; Ga 0.58 2.12 0.19; O -0.88 2.16 -1.02; O 2.25 1.33 -0.09; O -2.10 -1.73 -0.23; O -1.47 0.04 2.40; Ga -0.67 -2.84 0.02; O 1.61 -0.94 -2.46; O 0.37 2.39 1.98; O 0.77 -2.82 1.18; O 1.58 -0.88 2.81", "imaginary_wavenumber_cm⁻¹": 64}, "end": {"it_is": "an oxide ion", "its_anions": [{"atom": "O", "its_metals_(and_how_many_O_each_has)": "Ga at 1.98 Å (5 O), In at 2.16 Å (5 O), Zn at 2.20 Å (4 O), In at 2.41 Å (6 O)", "Bader_charge_e": -1.28}]}, "end_over_the_start_eV": {"r²SCAN": 0.64, "HSE06": 0.7, "DD-PBE0": 0.68, "HISS": 0.65}, "barrier_eV": {"r²SCAN": 0.83, "HSE06": 0.84, "DD-PBE0": 0.85, "HISS": 0.86, "HSE06, relaxed": 0.85}, "barrier's_range_across_methods": {"eV": 0.03, "percent_of_their_mean": 4}, "zero-point_change_eV": 0.0, "rates": {"100 °C": {"prefactor_THz": 12.0, "log10_of_the_rate_per_second": {"r²SCAN": 1.9, "HSE06": 1.7, "DD-PBE0": 1.7, "HISS": 1.5, "HSE06, relaxed": 1.5}, "range_in_decades": 0.4}, "250 °C": {"prefactor_THz": 13.0, "log10_of_the_rate_per_second": {"r²SCAN": 5.1, "HSE06": 5.0, "DD-PBE0": 5.0, "HISS": 4.8, "HSE06, relaxed": 4.9}, "range_in_decades": 0.3}, "400 °C": {"prefactor_THz": 14.0, "log10_of_the_rate_per_second": {"r²SCAN": 6.9, "HSE06": 6.8, "DD-PBE0": 6.8, "HISS": 6.7, "HSE06, relaxed": 6.7}, "range_in_decades": 0.2}}, "notes": ["At the end, relaxing in HSE06 led to another structure, with a move of 0.9 Å, so that has no value."]}], "barriers_of_the_other_hops_that_were_found,_in_r²SCAN_at_the_lower_cutoff_eV": [1.1, 1.12, 1.18, 1.37]}, {"charge": "0", "start": {"it_is": "a peroxide ion", "bonds": ["O–O at 1.472 Å"], "its_anions": [{"atom": "O", "its_metals_(and_how_many_O_each_has)": "In at 2.15 Å (6 O), Ga at 2.20 Å (5 O), In at 2.30 Å (6 O)", "Bader_charge_e": -0.74}, {"atom": "O", "its_metals_(and_how_many_O_each_has)": "Ga at 1.95 Å (5 O), Zn at 2.13 Å (4 O)", "Bader_charge_e": -0.7}]}, "other_charges'_lowest_forms,_with_electrons_at_the_conduction_edge": {"−1": {"away_Å": 2.7, "over_this_start,_with_that_move_but_no_barrier_eV": {"r²SCAN": -0.28, "HSE06": 0.03, "DD-PBE0": -0.29, "HISS": 0.08, "HSE06, relaxed": -0.04}}, "−2": {"away_Å": 2.7, "over_this_start,_with_that_move_but_no_barrier_eV": {"r²SCAN": -1.22, "HSE06": -1.42, "DD-PBE0": -2.18, "HISS": -1.88, "HSE06, relaxed": -1.48}}}, "search": "36 relaxations at neighbouring places, 13 NEBs and 15 saddles, some of which may be the same", "hops": [{"hop": "the O–O bond passes to another pair of O", "saddles_on_the_way": 2, "film's_change": {"furthest_move": "O by 2.04 Å", "move_over_0.5_Å": "3 O and 1 Zn", "bonds_broken": "3 In–O and 1 Ga–O", "bonds_made": "2 In–O and 1 Ga–O"}, "saddle": {"its_unstable_mode_moves_most": "O", "bonds": ["O–O at 1.941 Å", "O–O at 1.915 Å"], "its_anions": [{"atom": "O", "its_metals_(and_how_many_O_each_has)": "In at 2.16 Å (5 O), Zn at 2.18 Å (5 O), In at 2.18 Å (6 O)", "Bader_charge_e": -0.71}, {"atom": "O", "its_metals_(and_how_many_O_each_has)": "Ga at 1.83 Å (4 O), Zn at 1.93 Å (5 O)", "Bader_charge_e": -1.02}, {"atom": "O", "its_metals_(and_how_many_O_each_has)": "Ga at 2.01 Å (5 O), Ga at 2.12 Å (5 O), In at 2.18 Å (6 O)", "Bader_charge_e": -1.04}], "moving_O's_metals": "In at 2.16 Å (5 O), Zn at 2.18 Å (5 O), In at 2.18 Å (6 O)", "atoms_within_3.5_Å_of_the_moving_O_xyz": "O 0.00 0.00 0.00; O -0.33 -1.07 -1.55; O 0.20 1.17 1.54; In 1.20 1.46 -1.04; Zn 0.10 -0.68 2.06; In -1.97 0.19 -0.90; O -0.91 2.02 -1.77; Ga -1.17 2.38 1.52; O 2.04 -1.12 2.08; O -2.62 1.66 0.54; O -0.81 -2.36 1.94; O 3.01 1.02 0.05; Ga 0.17 -3.01 -1.32; O 1.74 0.75 -2.88; O -3.25 -1.16 0.36; Ga 0.87 -0.82 -3.29", "imaginary_wavenumber_cm⁻¹": 250}, "end": {"it_is": "a peroxide ion", "bonds": ["O–O at 1.511 Å"], "its_anions": [{"atom": "O", "its_metals_(and_how_many_O_each_has)": "Zn at 2.15 Å (5 O), In at 2.17 Å (5 O), In at 2.27 Å (6 O)", "Bader_charge_e": -0.71}, {"atom": "O", "its_metals_(and_how_many_O_each_has)": "Ga at 1.88 Å (4 O), Zn at 1.99 Å (5 O)", "Bader_charge_e": -0.72}]}, "end_over_the_start_eV": {"r²SCAN": 0.58, "HSE06": 0.6, "DD-PBE0": 0.61, "HISS": 0.69, "HSE06, relaxed": 0.59}, "barrier_eV": {"r²SCAN": 1.07, "HSE06": 1.49, "DD-PBE0": 1.57, "HISS": 1.91, "HSE06, relaxed": 1.49}, "barrier's_range_across_methods": {"eV": 0.83, "percent_of_their_mean": 55}, "repeats": [{"method": "Exact exchange with RPA correlation in our DFT code, on r²SCAN's orbitals, with a screening cutoff of 200 eV and at the same k-point and structures. The program warns of so coarse a mesh, but in one InGaZnO₄ cell a 2×2×2 one moved a level and two barriers of vacancies or H by under 0.01 eV (about 1% of a barrier).", "barrier_eV": 1.12}], "zero-point_change_eV": -0.05, "rates": {"100 °C": {"prefactor_THz": 31.0, "log10_of_the_rate_per_second": {"r²SCAN": -1.0, "HSE06": -6.6, "DD-PBE0": -7.8, "HISS": -12.2, "HSE06, relaxed": -6.6}, "range_in_decades": 11.3}, "250 °C": {"prefactor_THz": 25.0, "log10_of_the_rate_per_second": {"r²SCAN": 3.1, "HSE06": -0.9, "DD-PBE0": -1.8, "HISS": -5.0, "HSE06, relaxed": -0.9}, "range_in_decades": 8.0}, "400 °C": {"prefactor_THz": 22.0, "log10_of_the_rate_per_second": {"r²SCAN": 5.3, "HSE06": 2.2, "DD-PBE0": 1.6, "HISS": -0.9, "HSE06, relaxed": 2.2}, "range_in_decades": 6.2}}}], "barriers_of_the_other_hops_that_were_found,_in_r²SCAN_at_the_lower_cutoff_eV": [1.25, 1.26, 1.37, 1.38, 1.38, 1.63, 2.07], "notes": ["In r²SCAN, HSE06, DD-PBE0, HISS and relaxed HSE06, another charge's lowest form lies under the top of every hop that was found, so it may sooner change its charge in a film that has free electrons. Doing so in place may take more."]}], "note_on_the_runs": "A run of rough relaxations has up to four, with the time of all and the steps of the longest.", "run_times": ["rough r²SCAN relaxations of a search, in our DFT code, 15 runs (169 atoms): 572 to 4,732 s each on 4 vCPUs (AMD EPYC, Intel Xeon).", "rough r²SCAN bands, with their saddles and descents, in our DFT code, 35 runs (169 atoms): 555 to 4,375 s each on 4 vCPUs (AMD EPYC, Intel Xeon).", "r²SCAN saddle search and single point, in our DFT code, 3 runs (169 atoms): 289 to 796 s each on 8 vCPUs (AMD EPYC, Intel Xeon).", "single points in HSE06, DD-PBE0, HISS, with the search for lower states, in our DFT code, 6 runs (169 atoms): 43 to 59 s each on one H100.", "HSE06 saddle search and single point, in our DFT code, 3 runs (169 atoms): 35 to 36 s each on one H100.", "r²SCAN relaxation and single point, in our DFT code, 3 runs (169 atoms): 243 to 471 s each on 8 vCPUs (AMD EPYC, Intel Xeon).", "HSE06 relaxation and single point, in our DFT code, 3 runs (169 atoms): 24 to 27 s each on one H100.", "the whole cell's rough r²SCAN force constants, by finite differences, in our DFT code, 5 runs (169 atoms): 191 to 249 s each on one H100.", "single point with r²SCAN, then the RPA, in our DFT code, 4 runs (169 atoms): 93 to 106 s each on one H100."]}